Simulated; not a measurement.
{"property": "how strain changes a point defect's energies", "host": "wurtzite AlN", "formula": "AlN", "defect": "Ca on a site of Al paired with Si on a site of Al", "symbol": "Ca_Al–Si_Al", "method": "Plane-wave PAW DFT, in a supercell of 300 sites with one k-point at Γ, Gaussian smearing of 0.01 eV and no symmetry, at 0 K and without vibrations, dispersion or spin–orbit coupling. Each charge starts from its own lowest site, structure and spin, which a search of many sites, rebonded shapes and random moves had found in r²SCAN and HSE06, without strain and with an older build. HSE06 relaxed the atoms to 0.005 eV/Å without strain, and to 0.01 at each strain of the series. DD-r²SCAN and r²SCAN each moved the atoms again, without strain. Each method has its own lattice and elastic constants, and its cutoff's middle is 510 eV in HSE06, 570 eV in DD-r²SCAN and 570 eV in r²SCAN. DD-r²SCAN is a dielectric-dependent global hybrid on r²SCAN, whose 23.6% of exact exchange is the inverse of r²SCAN's optical permittivity. G₀W₀ gives only the slope of the host's gap, on r²SCAN's orbitals and lattice and among 6×6×2 k-points, and warned that its gap or screening isn't converged. Each relaxed cell was searched for lower electronic states, with an open shell's net spin held. A strained one starts from the unstrained structure and magnetic order, so another form may come lower under strain. Dipoles come from the stress less the perfect supercell's, averaged over the defect's own symmetry. Charged formation energies have Kumagai and Oba's correction, with r²SCAN's static permittivity and its slope in the strain. Their dipoles take the band edge's own slope, in place of the program's estimated offset.", "known_error": "Against measurements, and as a share of their mean size, HSE06 missed the volumes of 12 dopants in Si, Ge, GaAs and diamond by 20% on average, the pressure shifts of 16 levels in Si, Ge, GaAs and InP by 19%, and the traceless dipoles of 6 defects in Si and diamond by 26%, with every clear sign right. Most of those levels' shifts are largely the band's own. No other host was checked, and so no oxide or nitride.", "definitions": "Strain and stress are positive in tension. The conventional cell's a lies along x and its b in the plane of x and y, and tensors are listed as xx, yy, zz, yz, xz and xy. The elastic dipole is minus the formation energy's slope in the strain, with the atoms' chemical potentials fixed. The relaxation volume is that energy's slope in the pressure, where 1 Å³ is 6.24 meV/GPa. It's the crystal's change of volume at a fixed number of sites. An atom's listed neighbours are only its nearest, and may leave out bonds that are over about a tenth longer. A charged defect's values depend on where its electrons go, and have the Fermi level tied to the valence band's top unless they name the conduction band. Where a strain splits either edge, dipoles and slopes take its mean, while the series takes the highest valence state and the lowest conduction one. Under biaxial strain the crystal is a film on the named plane with a free face, and under uniaxial stress a bar along the named direction with free sides, both by linear elasticity. Slopes are for the printed orientation under each equivalent plane or direction. The series takes at each sign the one that lowers the energy most, as if the defect could turn. Each charge is oriented and turned by itself, so the difference of two charges' printed slopes needn't be a level's. The values hold only for the printed form and its copies under the host's symmetry. Any form on an unlike site or along an unlike bond (basal instead of along c, or the reverse) wasn't strained, though it can lie close in energy and have slopes of the other sign.", "notes": ["At the charge +2: Another spin lay close in the search, so the spin is uncertain.", "At the charge +2: In the search this pair lay above its separated parts at every Fermi level, so it isn't bound, and would last only while they can't move."], "host_crystal": {"space_group": "P6_3mc", "a_b_c_Å": {"HSE06": [3.105, 3.105, 4.968], "DD-r²SCAN": [3.094, 3.094, 4.951], "r²SCAN": [3.107, 3.107, 4.979]}, "volume_per_atom_Å3": {"HSE06": 10.37, "DD-r²SCAN": 10.26, "r²SCAN": 10.41}, "bulk_modulus_GPa": {"HSE06": 212, "DD-r²SCAN": 220, "r²SCAN": 210}, "elastic_constants_in_HSE06_GPa": {"C11": 406, "C12": 140, "C13": 110, "C33": 381, "C44": 123, "C66": 133}, "band_gap_eV": {"HSE06": 5.62, "DD-r²SCAN": 6.79, "r²SCAN": 4.91}, "gap_under_pressure_meV_per_GPa": {"HSE06": 43.7, "DD-r²SCAN": 43.8, "r²SCAN": 42.1, "G₀W₀": 47.5}, "dipole_to_add_per_unit_charge_for_the_conduction_band_in_HSE06_eV": [12.2, 12.2, 4.4, 0.0, 0.0, 0.0]}, "states": [{"charge": 2, "net_spin_μB": 2, "structure_in_HSE06": {"point_group_within_0.04_Å": "1", "in_words": "One Ca has 4 N at 2.21 to 2.23 Å and 5 Al at 3.06 to 3.19 Å, and lies 0.17 Å from a site of Al, which in the perfect crystal has 4 neighbours at a mean 1.89 Å. One Si has 4 N at 1.72 to 1.79 Å, and lies on a site of Al, which in the perfect crystal has 4 neighbours at a mean 1.89 Å. The host's other largest moves are N by 0.43 Å, N by 0.40 Å and N by 0.30 Å. The largest moments, in μB, are 0.64 on N, 0.64 on N and 0.14 on Ca.", "nearest_atoms_Å": ["Ca -0.79 -1.42 -0.08", "Si 0.79 1.42 0.08", "N -0.67 0.74 -0.55", "N 0.83 3.09 -0.48", "N 0.79 1.36 1.86", "N 2.24 0.52 -0.48", "N -0.76 -1.35 2.14", "N -2.67 -2.44 -0.65", "N 1.12 -2.42 -0.64", "Al -0.75 0.54 -2.44", "Al -2.39 -2.27 -2.56", "Al 0.85 -2.27 -2.55", "Al -2.36 -4.16 0.12", "Al 0.83 -4.16 0.12"]}, "Bader_charges_and_volumes_in_HSE06": "Ca +1.47 e and 11.2 Å³; Si +3.14 e and 3.4 Å³; the perfect host's Al +2.48 e and 3.7 Å³; the perfect host's N -2.48 e and 17.0 Å³", "elastic_dipole_eV": {"HSE06": [5.8, 7.4, 21.2, 0.6, 0.1, 1.7], "DD-r²SCAN": [6.2, 7.7, 21.8, 0.7, 0.1, 1.7], "r²SCAN": [6.3, 7.8, 20.8, 0.5, 0.2, 1.7]}, "relaxation_volume_Å3": {"HSE06": 9.1, "DD-r²SCAN": 9.1, "r²SCAN": 9.3}, "relaxation_volume_with_the_Fermi_level_at_the_conduction_band_Å3": {"HSE06": 23.1, "DD-r²SCAN": 23.2, "r²SCAN": 22.8}, "slopes_of_the_formation_energy": {"meV_per_%_of_biaxial_strain": {"(0 0 1)": {"HSE06": -10, "DD-r²SCAN": -16, "r²SCAN": -26}}, "meV_per_%_of_strain_under_uniaxial_stress": {"[1 0 0]": {"HSE06": 7, "DD-r²SCAN": 4, "r²SCAN": 0}, "[1 1 0]": {"HSE06": -27, "DD-r²SCAN": -30, "r²SCAN": -33}, "[0 1 0]": {"HSE06": 10, "DD-r²SCAN": 8, "r²SCAN": 5}}}}, {"charge": 1, "net_spin_μB": 1, "structure_in_HSE06": {"point_group_within_0.04_Å": "1", "in_words": "One Ca has 4 N at 2.17 to 2.23 Å and 4 Al at 3.06 to 3.14 Å, and lies 0.15 Å from a site of Al, which in the perfect crystal has 4 neighbours at a mean 1.89 Å. One Si has 4 N at 1.72 to 1.79 Å, and lies on a site of Al, which in the perfect crystal has 4 neighbours at a mean 1.89 Å. The host's other largest moves are N by 0.46 Å and N by 0.33 Å. The largest moments, in μB, are 0.65 on N.", "nearest_atoms_Å": ["Ca -0.83 -1.40 -0.06", "Si 0.83 1.40 0.06", "N -0.63 0.75 -0.58", "N 0.86 3.08 -0.49", "N 2.27 0.51 -0.50", "N 0.82 1.35 1.84", "N 1.03 -2.38 -0.60", "N -2.66 -2.47 -0.68", "N -0.74 -1.36 2.17", "Al -0.71 0.51 -2.46", "Al 0.88 -2.29 -2.44", "Al -2.35 -2.29 -2.58", "Al -3.97 -1.33 0.09"]}, "Bader_charges_and_volumes_in_HSE06": "Ca +1.45 e and 11.1 Å³; Si +3.14 e and 3.4 Å³", "elastic_dipole_eV": {"HSE06": [8.4, 10.3, 14.1, 0.3, 0.8, 1.6], "DD-r²SCAN": [8.8, 10.8, 14.5, 0.4, 0.9, 1.7], "r²SCAN": [8.5, 10.2, 14.2, 0.3, 0.8, 1.6]}, "relaxation_volume_Å3": {"HSE06": 8.4, "DD-r²SCAN": 8.4, "r²SCAN": 8.5}, "relaxation_volume_with_the_Fermi_level_at_the_conduction_band_Å3": {"HSE06": 15.4, "DD-r²SCAN": 15.4, "r²SCAN": 15.3}, "slopes_of_the_formation_energy": {"meV_per_%_of_biaxial_strain": {"(0 0 1)": {"HSE06": -106, "DD-r²SCAN": -114, "r²SCAN": -109}}, "meV_per_%_of_strain_under_uniaxial_stress": {"[1 0 0]": {"HSE06": -25, "DD-r²SCAN": -28, "r²SCAN": -28}, "[1 1 0]": {"HSE06": -61, "DD-r²SCAN": -66, "r²SCAN": -62}, "[0 1 0]": {"HSE06": -26, "DD-r²SCAN": -28, "r²SCAN": -27}}}}, {"charge": 0, "net_spin_μB": 0, "structure_in_HSE06": {"point_group_within_0.1_Å": "1", "in_words": "One Ca has 4 N at 2.18 to 2.23 Å and 7 Al at 3.06 to 3.16 Å, and lies on a site of Al, which in the perfect crystal has 4 neighbours at a mean 1.89 Å. One Si has 4 N at 1.71 to 1.79 Å, and lies on a site of Al, which in the perfect crystal has 4 neighbours at a mean 1.89 Å. The host's other largest moves are N by 0.37 Å and N by 0.33 Å.", "nearest_atoms_Å": ["Ca -0.79 -1.38 -0.03", "Si 0.79 1.38 0.03", "N -0.67 0.76 -0.61", "N 0.83 3.07 -0.52", "N 2.23 0.48 -0.52", "N 0.79 1.33 1.82", "N 1.03 -2.42 -0.64", "N -2.59 -2.43 -0.65", "N -0.77 -1.38 2.21", "Al -2.38 -2.31 -2.47", "Al -0.75 0.48 -2.48", "Al 0.83 -2.31 -2.47", "Al -0.78 0.42 2.56", "Al -3.93 -1.41 0.03", "Al -2.37 -4.11 0.03", "Al 2.37 -1.41 0.04"]}, "Bader_charges_and_volumes_in_HSE06": "Ca +1.44 e and 11.0 Å³; Si +3.13 e and 3.4 Å³", "elastic_dipole_eV": {"HSE06": [12.5, 14.3, 8.1, -0.1, 0.0, 1.4], "DD-r²SCAN": [13.0, 14.9, 8.4, -0.1, 0.0, 1.5], "r²SCAN": [12.4, 14.3, 8.0, -0.1, 0.0, 1.4]}, "relaxation_volume_Å3": {"HSE06": 8.6, "DD-r²SCAN": 8.6, "r²SCAN": 8.7}, "slopes_of_the_formation_energy": {"meV_per_%_of_biaxial_strain": {"(0 0 1)": {"HSE06": -221, "DD-r²SCAN": -232, "r²SCAN": -223}}, "meV_per_%_of_strain_under_uniaxial_stress": {"[1 0 0]": {"HSE06": -67, "DD-r²SCAN": -71, "r²SCAN": -68}, "[1 1 0]": {"HSE06": -100, "DD-r²SCAN": -106, "r²SCAN": -102}, "[0 1 0]": {"HSE06": -68, "DD-r²SCAN": -72, "r²SCAN": -69}}}}], "levels": [{"transition": "(+2/+1)", "notes": ["In r²SCAN it lies outside the gap."], "above_the_valence_band_eV": {"HSE06": 0.04, "DD-r²SCAN": 0.57, "r²SCAN": -0.37}, "growth_of_its_distance_from_the_valence_band_meV_per_GPa": {"HSE06": -5, "DD-r²SCAN": -4, "r²SCAN": -5}, "growth_of_its_distance_from_the_conduction_band_meV_per_GPa": {"HSE06": 48, "DD-r²SCAN": 48, "r²SCAN": 47}}, {"transition": "(+1/0)", "above_the_valence_band_eV": {"HSE06": 0.67, "DD-r²SCAN": 1.22, "r²SCAN": 0.24}, "growth_of_its_distance_from_the_valence_band_meV_per_GPa": {"HSE06": 1, "DD-r²SCAN": 1, "r²SCAN": 1}, "growth_of_its_distance_from_the_conduction_band_meV_per_GPa": {"HSE06": 42, "DD-r²SCAN": 43, "r²SCAN": 41}}], "agreement_of_the_methods": "Each of the defect's volumes and slopes has 3 methods. Of the 19 that aren't close to zero, they agree on every sign, and their range is a median 5% of the largest size. They agree on the order of the charges' volumes.", "series_in_HSE06": {"hydrostatic_pressure": {"volume_change_%": [-1.5, 0.0, 1.5], "pressure_GPa": [3.27, 0.0, -3.08], "band_gap_eV": [5.761, 5.623, 5.485], "charge_+2": {"change_in_formation_energy_meV": [182, 0, -178], "the_same_at_the_conduction_band_meV": [459, 0, -453], "mean_distance_from_Ca_to_its_4_nearest_N_Å": [2.206, 2.218, 2.23], "mean_distance_from_Si_to_its_4_nearest_N_Å": [1.759, 1.766, 1.774]}, "charge_+1": {"change_in_formation_energy_meV": [168, 0, -166], "the_same_at_the_conduction_band_meV": [307, 0, -303], "mean_distance_from_Ca_to_its_4_nearest_N_Å": [2.196, 2.208, 2.22], "mean_distance_from_Si_to_its_4_nearest_N_Å": [1.759, 1.766, 1.774]}, "charge_0": {"change_in_formation_energy_meV": [173, 0, -169], "mean_distance_from_Ca_to_its_4_nearest_N_Å": [2.194, 2.205, 2.216], "mean_distance_from_Si_to_its_4_nearest_N_Å": [1.759, 1.766, 1.773]}, "(+2/+1)_above_the_valence_band_eV": [0.029, 0.042, 0.055], "(+1/0)_above_the_valence_band_eV": [0.677, 0.672, 0.669]}, "biaxial_strain_on_(0 0 1)": {"strain_%": [-2.0, -1.0, 0.0, 1.0, 2.0], "stress_GPa": [-10.51, -5.05, 0.0, 4.65, 8.92], "volume_change_per_unit_strain": 1.42, "band_gap_eV": [6.014, 5.84, 5.623, 5.405, 5.189], "rise_of_the_valence_top_beyond_its_mean_slope_meV": [28, -2, 0, -4, -15], "charge_+2": {"change_in_formation_energy_meV": [44, -3, 0, -25, -76], "the_same_at_the_conduction_band_meV": [826, 432, 0, -460, -943], "mean_distance_from_Ca_to_its_4_nearest_N_Å": [2.191, 2.204, 2.218, 2.233, 2.248], "mean_distance_from_Si_to_its_4_nearest_N_Å": [1.754, 1.76, 1.766, 1.773, 1.779]}, "charge_+1": {"change_in_formation_energy_meV": [217, 98, 0, -113, -240], "the_same_at_the_conduction_band_meV": [608, 315, 0, -331, -674], "mean_distance_from_Ca_to_its_4_nearest_N_Å": [2.182, 2.194, 2.208, 2.222, 2.237], "mean_distance_from_Si_to_its_4_nearest_N_Å": [1.754, 1.76, 1.766, 1.773, 1.779]}, "charge_0": {"change_in_formation_energy_meV": [425, 218, 0, -224, -451], "mean_distance_from_Ca_to_its_4_nearest_N_Å": [2.18, 2.192, 2.205, 2.219, 2.233], "mean_distance_from_Si_to_its_4_nearest_N_Å": [1.754, 1.76, 1.766, 1.772, 1.779]}, "(+2/+1)_above_the_valence_band_eV": [0.215, 0.143, 0.042, -0.047, -0.122], "notes": ["At +1% and +2%, (+2/+1) lies in the valence band, so the charge +2 isn't stable in the gap there, though the supercell holds it."], "(+1/0)_above_the_valence_band_eV": [0.881, 0.792, 0.672, 0.562, 0.461]}, "uniaxial_stress_along_[1 0 0]_unless_another_is_named": {"strain_%": [-1.0, 0.0, 1.0], "stress_GPa": [-3.53, 0.0, 3.35], "volume_change_per_unit_strain": 0.51, "band_gap_eV": [5.698, 5.623, 5.544], "charge_+2": {"direction": ["[0 1 0]", null, "[1 1 0]"], "change_in_formation_energy_meV": [-17, 0, -33], "the_same_at_the_conduction_band_meV": [134, 0, -191], "mean_distance_from_Ca_to_its_4_nearest_N_Å": [2.214, 2.218, 2.224], "mean_distance_from_Si_to_its_4_nearest_N_Å": [1.764, 1.766, 1.768]}, "charge_+1": {"direction": ["[1 0 0]", null, "[1 1 0]"], "change_in_formation_energy_meV": [20, 0, -66], "the_same_at_the_conduction_band_meV": [96, 0, -144], "mean_distance_from_Ca_to_its_4_nearest_N_Å": [2.203, 2.208, 2.214], "mean_distance_from_Si_to_its_4_nearest_N_Å": [1.764, 1.766, 1.768]}, "charge_0": {"direction": ["[1 0 0]", null, "[1 1 0]"], "change_in_formation_energy_meV": [64, 0, -103], "mean_distance_from_Ca_to_its_4_nearest_N_Å": [2.201, 2.205, 2.21], "mean_distance_from_Si_to_its_4_nearest_N_Å": [1.763, 1.766, 1.767]}, "(+2/+1)_above_the_valence_band_eV": [0.079, 0.042, 0.01], "(+1/0)_above_the_valence_band_eV": [0.716, 0.672, 0.635]}}, "run_times": ["HSE06 relaxation and search for lower states of the perfect supercell, in the DFT code (300 atoms): 30 s on one H100.", "HSE06 relaxation and search for lower states, in the DFT code, 3 runs (300 atoms): 36 to 37 s each on one H100.", "HSE06 relaxations and searches for lower states under strain of the perfect supercell, in the DFT code, 5 runs (300 atoms): 50 to 97 s each on one H200.", "HSE06 relaxations and searches for lower states under strain, in the DFT code, 3 runs (300 atoms): 201 to 224 s each on one H100.", "DD-r²SCAN relaxation and search for lower states of the perfect supercell, in the DFT code (300 atoms): 43 s on one H200.", "DD-r²SCAN relaxation and search for lower states, in the DFT code, 3 runs (300 atoms): 41 to 52 s each on one H100.", "r²SCAN relaxation and search for lower states of the perfect supercell, in the DFT code (300 atoms): 66 s on 16 vCPUs (AMD EPYC).", "r²SCAN relaxation and search for lower states, in the DFT code, 3 runs (300 atoms): 158 to 282 s each on 16 vCPUs (AMD EPYC 9755, Intel Xeon 6975P-C)."]}